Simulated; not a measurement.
{"material": "I-42d CdSiAs₂(110) on P-3m1 La₂O₂S(01-11)", "family": "junctions of semiconductors and insulators", "design": {"substrate": "La2O2S", "film": "CdSiAs2", "fit": 1}, "method": "One abrupt interface between two stoichiometric slabs in vacuum, at 0 K, with the film strained to the substrate. Indices are on the axes of each space group's standard setting. Each crystal was relaxed beforehand in r²SCAN+rVV10 in VASP. The learned potential PET-MAD ranked its faces and endings, and with D3 chose the arrangement, and but for magnetic metals and some other magnets set the film's thinning and inner displacements and each slab's far face, which DFT holds as they are. r²SCAN+rVV10 in our DFT code (PAW, 480 eV, dipole correction) relaxed up to 6 Å on each side of the interface, and the same atoms of each slab alone, for up to three pairs of endings. The values are those of the pair with the highest work of separation less the cost of its two cuts, which is the potential's less what the bare slabs gain in DFT. Band edges are those of the unstrained bulk crystals in HSE06, plus any spin–orbit shift from r²SCAN in VASP, lined up by the atoms' potentials in each slab's middle, and followed to the interface along any field there.", "check_against_measurements": {"summary": "The valence offsets were compared with published measurements on 103 pairs, whatever face was measured, and the conduction offsets on 40, many of them derived from measured gaps. They were 0.91 and 0.93 eV off (root mean square). Half of the valence offsets were within 0.38 eV, but 19 missed by over 1 eV, and the worst by 3.9 eV. Sorted afterwards, those with a face that is said to be made neutral by a partly filled plane, or with a warning of a field, did no better than predicting no change, and those with a gap of over 6 eV were about 1.2 eV off. The work and the dipole are unchecked. About a fifth of the library was added after this comparison: most of its magnets, ordered alloys and semimetals, every crystal of over 24 atoms, and those with Pr, Nd or a noble gas.", "properties": {"valence offset": {"bar": "missed, with a mean error in a change of 0.92 eV, against a bar of 0.35 and 1.76 for predicting no change", "least_change_taken_as_resolved": "0.95 eV"}, "conduction offset": {"bar": "missed, with a mean error in a change of 0.70 eV, against a bar of 0.35 and 1.42 for predicting no change", "least_change_taken_as_resolved": "0.95 eV"}}}, "known_limit": "Our DFT code often warns that a k-mesh, which is shifted off Γ, lacks the crystal's symmetry. For 107 bulk crystals with that warning, the HSE06 gaps were within 0.1 eV of VASP's. Its effect on the slabs is untested.", "warnings": ["Nothing tests how far the two crystals would react in time, or whether this interface could be grown. Other faces, endings or oxygen contents can give very different values."], "substrate": {"formula": "La2O2S", "space_group": "P-3m1", "lattice_lengths_A": [4.042, 4.042, 6.931], "face": "(01-11)", "cells_in_the_ending": 1, "outer_planes_before_relaxing": "O, LaS at 0.8 Å, La at 1.1 Å, O at 1.8 Å", "on_the_relaxed_bare_face": "each element's outermost atom lies at a depth of 0.0 Å for O, 0.5 Å for La and 0.6 Å for S", "hse06_gap_eV": 4.08, "r2scan_rvv10_gap_without_spin_orbit_coupling_eV": 3.34, "spin_orbit_coupling_included": true, "bare_ionisation_energy_eV": 5.66, "bare_electron_affinity_eV": 1.58}, "film": {"formula": "CdSiAs2", "space_group": "I-42d", "lattice_lengths_A": [5.9, 5.9, 10.918], "face": "(110)", "cells_in_the_ending": 1, "outer_planes_before_relaxing": "CdSiAs, As at 0.3 Å, CdSiAs at 2.2 Å, As at 2.4 Å", "on_the_relaxed_bare_face": "each element's outermost atom lies at a depth of 0.0 Å for As, 1.0 Å for Cd and 1.0 Å for Si", "note": "The lattice lengths are the unstrained crystal's, and the bare levels the strained film's.", "hse06_gap_eV": 1.45, "r2scan_rvv10_gap_without_spin_orbit_coupling_eV": 1.13, "spin_orbit_coupling_included": true, "bare_ionisation_energy_eV": 5.2, "bare_electron_affinity_eV": 3.74}, "fit": "3 cells of CdSiAs₂(110) on 4 of La₂O₂S(01-11), with [1-10] along [1-213], in 125.6 Å² and 252 atoms; the film is strained by −3.8% and −4.5% in the plane and +3.7% along its normal", "values": {"valence_offset_eV": 1.74, "conduction_offset_eV": -0.89, "work_of_separation_J_per_m2": 0.55, "shortest_distance_across_A": 1.66, "interface_dipole_eV": 1.28, "alignment": "straddling (type I), with the lower conduction edge in CdSiAs₂ and the higher valence edge in CdSiAs₂"}, "standard_errors": {}, "definitions": {"valence_offset_eV": "The film's valence edge less the substrate's.", "conduction_offset_eV": "The film's conduction edge less the substrate's.", "work_of_separation_J_per_m2": "The energy to part the interface into two relaxed slabs, with the film still strained.", "shortest_distance_across_A": "The shortest distance between an atom of the substrate and one of the film.", "interface_dipole_eV": "How far joining raises the film's levels against the substrate's, from where a common vacuum level puts them."}, "search": ["the learned potential PET-MAD, with D3's dispersion, relaxed 32 placings, and has a work of separation of 0.64 J/m² for this one", "La₂O₂S ends, before relaxing and in one cell of its face, in O, LaS at 0.8 Å, La at 1.1 Å, O at 1.8 Å", "CdSiAs₂ ends, before relaxing and in one cell of its face, in CdSiAs, As at 0.3 Å, CdSiAs at 2.2 Å, As at 2.4 Å"], "other_endings": [], "bonding": "shortest distance across 1.66 Å (Si–O, the film's atom first); contacts within 1.17 times their covalent radii and 0.7 Å of both atoms' shortest: Si–O 0.8 per nm² at 1.66 Å, As–O 0.8 per nm² at 1.87 Å, As–La 4.8 per nm² at 3.11–3.76 Å, Si–La 0.8 per nm² at 3.27 Å, Cd–La 0.8 per nm² at 3.84 Å", "structure": {"cell_A": [[-2.021, 7.765, 0.0], [-14.148, -7.765, 0.0], [0.0, 0.0, 56.0]], "symbols": "O La S La O O La S La O O La S La O O La S La O O La S La O O La S La O O La S La O O La S La O O La S La O O La S La O O La S La O O La S La O O La S La O O La S La O O La S La O O La S La O O La S La O O La S La O O La S La O O La S La O O La S La O O La S La O O La S La O O La S La O As Cd Si As As Cd Si As As Cd Si As As Cd Si As As Cd Si As As Cd Si As As Cd Si As As Cd Si As As Cd Si As As Cd Si As As Cd Si As As Cd Si As As Cd Si As As Cd Si As As Cd Si As As Cd Si As As Cd Si As As Cd Si As As Cd Si As As Cd Si As As Cd Si As As Cd Si As As Cd Si As As Cd Si As As Cd Si As As Cd Si As As Cd Si As As Cd Si As As Cd Si As As Cd Si As As Cd Si As As Cd Si As As Cd Si As", "substrate_atoms": 120, "positions_from_the_learned_potential_A": [[-8.09, 3.5, 7.28], [-10.11, 2.42, 7.81], [-8.09, 0.06, 7.86], [-6.07, -2.17, 8.23], [-8.09, -3.21, 8.98], [-10.11, 1.91, 10.15], [-8.09, 0.81, 10.88], [-6.07, -1.45, 11.09], [-8.09, -3.72, 11.28], [-8.08, 2.96, 11.99], [-8.08, 0.32, 13.27], [-6.06, -0.77, 14.03], [-8.08, -3.03, 14.19], [-8.08, 2.48, 14.36], [-10.11, 1.38, 15.12], [-6.06, -1.26, 16.4], [-8.08, -2.35, 17.15], [-8.08, 3.16, 17.32], [-10.11, 0.9, 17.48], [-8.08, -0.19, 18.24], [-8.09, -2.83, 19.5], [-8.11, 3.83, 20.27], [-10.11, 1.59, 20.44], [-8.09, -0.66, 20.58], [-6.06, -1.77, 21.28], [-8.25, 3.36, 22.64], [-10.15, 2.27, 23.52], [-12.07, 0.09, 23.37], [-5.99, -2.19, 23.61], [-8.13, -3.18, 24.66], [-4.05, 3.5, 7.28], [-6.07, 2.42, 7.81], [-4.04, 0.06, 7.86], [-4.04, 5.59, 8.23], [-6.06, 4.56, 8.98], [-6.07, 1.91, 10.15], [-4.05, 0.81, 10.88], [-4.04, 6.31, 11.09], [-6.06, 4.05, 11.28], [-4.04, 2.96, 11.99], [-4.04, 0.32, 13.27], [-2.02, -0.77, 14.03], [-6.06, 4.73, 14.19], [-4.04, 2.48, 14.36], [-6.06, 1.38, 15.12], [-4.04, 6.51, 16.4], [-6.06, 5.42, 17.15], [-4.04, 3.16, 17.32], [-6.06, 0.9, 17.48], [-4.04, -0.19, 18.24], [-6.06, 4.93, 19.49], [-4.02, 3.85, 20.24], [-6.05, 1.63, 20.46], [-4.03, -0.68, 20.56], [-4.03, 6.0, 21.28], [-3.88, 3.4, 22.6], [-6.02, 2.28, 23.36], [-8.05, 0.07, 23.4], [-4.11, 5.58, 23.62], [-6.07, 4.45, 23.94], [-14.15, -4.26, 7.28], [-2.03, 2.42, 7.81], [-14.15, -7.7, 7.86], [-14.15, -2.17, 8.23], [-2.02, 4.56, 8.98], [-2.02, 1.91, 10.15], [-14.15, -6.96, 10.88], [-14.15, -1.45, 11.09], [-2.02, 4.05, 11.28], [-14.15, -4.8, 11.99], [-14.15, -7.44, 13.27], [-14.15, -0.77, 14.03], [-2.02, 4.73, 14.19], [-14.15, -5.29, 14.36], [-2.02, 1.38, 15.12], [-14.15, -1.26, 16.4], [-2.02, 5.42, 17.15], [-14.15, -4.61, 17.32], [-2.02, 0.9, 17.48], [-2.02, 7.57, 18.24], [-1.99, 4.95, 19.51], [-14.16, -3.89, 20.33], [-2.01, 1.61, 20.44], [-2.02, 7.12, 20.62], [-14.16, -1.74, 21.39], [-14.32, -4.33, 22.73], [-2.04, 2.26, 23.42], [-4.02, 0.02, 23.38], [-14.12, -2.12, 23.78], [-2.07, 4.62, 24.97], [-10.11, -4.26, 7.28], [-12.13, -5.34, 7.81], [-12.13, 0.06, 7.86], [-10.11, -2.17, 8.23], [-12.13, -3.21, 8.98], [-12.13, -5.86, 10.15], [-12.13, 0.81, 10.88], [-10.11, -1.45, 11.09], [-12.13, -3.72, 11.28], [-10.11, -4.8, 11.99], [-12.13, 0.32, 13.27], [-10.11, -0.77, 14.03], [-12.13, -3.03, 14.19], [-10.11, -5.29, 14.36], [-12.13, -6.38, 15.12], [-10.11, -1.26, 16.4], [-12.13, -2.35, 17.15], [-10.11, -4.61, 17.32], [-14.15, 0.9, 17.48], [-12.13, -0.19, 18.24], [-12.14, -2.82, 19.53], [-10.09, -3.92, 20.28], [-12.14, -6.12, 20.5], [-12.13, -0.66, 20.61], [-10.09, -1.77, 21.33], [-9.95, -4.35, 22.65], [-12.12, -5.39, 23.46], [-0.1, 0.09, 23.52], [-10.11, -2.13, 23.65], [-12.09, -3.14, 23.93], [-13.74, -0.5, 48.72], [-11.15, -5.96, 47.72], [-12.37, -1.92, 47.68], [-13.0, -4.12, 48.12], [-0.57, 0.96, 46.13], [-14.72, -0.7, 46.18], [-9.85, 0.56, 46.0], [-11.58, 2.08, 45.7], [-12.65, -4.43, 44.0], [-11.83, -1.99, 43.79], [-10.85, -5.86, 43.78], [-13.73, -0.25, 43.67], [-11.67, 2.35, 41.84], [-13.83, -4.58, 41.65], [-8.8, -3.28, 41.65], [-0.5, 0.75, 41.48], [-13.63, -0.54, 39.67], [-10.8, -5.87, 39.5], [-11.83, -1.98, 39.49], [-12.68, -4.12, 39.3], [-0.55, 1.05, 37.51], [-8.78, -3.29, 37.32], [-13.85, -4.57, 37.32], [-11.61, 2.04, 37.15], [-12.62, -4.43, 35.34], [-11.81, -1.99, 35.18], [-10.82, -5.87, 35.16], [-13.7, -0.24, 34.98], [-11.67, 2.35, 33.19], [-13.83, -4.58, 32.99], [-8.8, -3.28, 33.0], [-0.5, 0.75, 32.82], [-13.64, -0.53, 31.01], [-10.81, -5.85, 30.85], [-11.84, -1.99, 30.85], [-12.71, -4.12, 30.65], [-0.56, 1.03, 28.94], [-14.79, -0.63, 28.61], [-13.87, -4.6, 28.65], [-11.66, 2.13, 28.5], [-12.76, -4.49, 26.6], [-12.34, -1.94, 26.98], [-10.71, -5.78, 26.38], [-13.89, -0.04, 26.25], [-3.64, 2.08, 48.72], [-3.06, 4.4, 47.72], [-2.27, 0.67, 47.68], [-2.89, -1.53, 48.12], [-6.63, 3.55, 46.13], [-4.61, 1.88, 46.18], [-13.89, -4.62, 46.0], [-1.47, 4.67, 45.7], [-4.57, 5.92, 44.0], [-1.72, 0.6, 43.79], [-2.77, 4.49, 43.78], [-3.63, 2.34, 43.67], [-1.56, 4.94, 41.84], [-3.72, -1.99, 41.65], [-14.86, -0.69, 41.65], [-6.56, 3.34, 41.48], [-3.52, 2.05, 39.67], [-2.72, 4.49, 39.5], [-1.73, 0.6, 39.49], [-4.6, 6.23, 39.3], [-6.62, 3.64, 37.51], [-14.84, -0.7, 37.32], [-3.75, -1.98, 37.32], [-1.51, 4.63, 37.15], [-4.54, 5.93, 35.34], [-1.71, 0.6, 35.18], [-2.74, 4.49, 35.16], [-3.59, 2.35, 34.98], [-1.56, 4.94, 33.19], [-3.72, -1.99, 32.99], [-14.86, -0.69, 33.0], [-6.56, 3.34, 32.82], [-3.53, 2.06, 31.01], [-2.68, 4.51, 30.78], [-1.76, 0.58, 30.88], [-4.63, 6.21, 30.66], [-6.49, 3.56, 28.98], [-4.62, 1.75, 28.59], [-3.78, -2.0, 28.66], [-1.48, 4.66, 28.44], [-4.59, 5.81, 26.68], [-1.99, 0.55, 26.82], [-2.73, 4.31, 26.46], [-3.8, 2.28, 26.14], [-7.68, -3.09, 48.72], [-7.11, -0.78, 47.72], [-8.33, 3.26, 47.68], [-8.96, 1.06, 48.12], [-10.68, -1.62, 46.13], [-8.65, -3.29, 46.18], [-3.79, -2.03, 46.0], [-5.51, -0.51, 45.7], [-8.61, 0.74, 44.0], [-7.78, 3.18, 43.79], [-6.81, -0.69, 43.78], [-7.67, -2.83, 43.67], [-5.61, -0.24, 41.84], [-9.79, 0.6, 41.65], [-4.76, 1.9, 41.65], [-10.6, -1.84, 41.48], [-7.57, -3.13, 39.67], [-6.76, -0.69, 39.5], [-7.79, 3.19, 39.49], [-8.64, 1.06, 39.3], [-10.66, -1.53, 37.51], [-4.73, 1.89, 37.32], [-9.81, 0.6, 37.32], [-5.55, -0.55, 37.15], [-8.58, 0.75, 35.34], [-7.77, 3.19, 35.18], [-6.78, -0.69, 35.16], [-7.63, -2.82, 34.98], [-5.61, -0.24, 33.19], [-9.79, 0.6, 32.99], [-4.76, 1.9, 33.0], [-10.6, -1.84, 32.82], [-7.56, -3.1, 31.02], [-6.76, -0.64, 30.85], [-7.8, 3.18, 30.87], [-8.68, 1.06, 30.65], [-10.64, -1.49, 28.91], [-8.77, -3.23, 28.63], [-9.84, 0.69, 28.63], [-5.68, -0.65, 28.46], [-8.86, 0.67, 26.49], [-8.0, 3.08, 26.96], [-6.67, -0.38, 26.24], [-7.47, -2.68, 26.32]], "relaxed_positions_A": [[-8.09, 3.5, 7.28], [-10.11, 2.42, 7.81], [-8.09, 0.06, 7.86], [-6.07, -2.17, 8.23], [-8.09, -3.21, 8.98], [-10.11, 1.91, 10.15], [-8.09, 0.81, 10.88], [-6.07, -1.45, 11.09], [-8.09, -3.72, 11.28], [-8.08, 2.96, 11.99], [-8.08, 0.32, 13.27], [-6.06, -0.77, 14.03], [-8.08, -3.03, 14.19], [-8.08, 2.48, 14.36], [-10.11, 1.38, 15.12], [-6.06, -1.26, 16.4], [-8.08, -2.35, 17.15], [-8.08, 3.16, 17.32], [-10.11, 0.9, 17.48], [-8.08, -0.19, 18.24], [-8.1, -2.85, 19.51], [-8.09, 3.81, 20.28], [-10.12, 1.57, 20.47], [-8.08, -0.68, 20.6], [-6.06, -1.8, 21.31], [-8.24, 3.33, 22.66], [-10.08, 2.22, 23.45], [-12.12, 0.06, 23.5], [-5.98, -2.22, 23.65], [-8.17, -3.28, 24.74], [-4.05, 3.5, 7.28], [-6.07, 2.42, 7.81], [-4.04, 0.06, 7.86], [-4.04, 5.59, 8.23], [-6.06, 4.56, 8.98], [-6.07, 1.91, 10.15], [-4.05, 0.81, 10.88], [-4.04, 6.31, 11.09], [-6.06, 4.05, 11.28], [-4.04, 2.96, 11.99], [-4.04, 0.32, 13.27], [-2.02, -0.77, 14.03], [-6.06, 4.73, 14.19], [-4.04, 2.48, 14.36], [-6.06, 1.38, 15.12], [-4.04, 6.51, 16.4], [-6.06, 5.42, 17.15], [-4.04, 3.16, 17.32], [-6.06, 0.9, 17.48], [-4.04, -0.19, 18.24], [-6.06, 4.9, 19.5], [-4.02, 3.82, 20.26], [-6.05, 1.6, 20.49], [-4.03, -0.7, 20.58], [-4.02, 5.97, 21.32], [-3.85, 3.35, 22.63], [-5.99, 2.24, 23.41], [-8.06, 0.02, 23.43], [-4.1, 5.53, 23.66], [-6.06, 4.42, 23.93], [-14.15, -4.26, 7.28], [-2.03, 2.42, 7.81], [-14.15, -7.7, 7.86], [-14.15, -2.17, 8.23], [-2.02, 4.56, 8.98], [-2.02, 1.91, 10.15], [-14.15, -6.96, 10.88], [-14.15, -1.45, 11.09], [-2.02, 4.05, 11.28], [-14.15, -4.8, 11.99], [-14.15, -7.44, 13.27], [-14.15, -0.77, 14.03], [-2.02, 4.73, 14.19], [-14.15, -5.29, 14.36], [-2.02, 1.38, 15.12], [-14.15, -1.26, 16.4], [-2.02, 5.42, 17.15], [-14.15, -4.61, 17.32], [-2.02, 0.9, 17.48], [-2.02, 7.57, 18.24], [-1.99, 4.93, 19.51], [-14.17, -3.92, 20.31], [-2.0, 1.57, 20.46], [-2.02, 7.1, 20.62], [-14.16, -1.78, 21.42], [-14.29, -4.4, 22.74], [-2.05, 2.17, 23.44], [-4.01, -0.03, 23.41], [-14.14, -2.21, 23.77], [-2.03, 4.57, 25.04], [-10.11, -4.26, 7.28], [-12.13, -5.34, 7.81], [-12.13, 0.06, 7.86], [-10.11, -2.17, 8.23], [-12.13, -3.21, 8.98], [-12.13, -5.86, 10.15], [-12.13, 0.81, 10.88], [-10.11, -1.45, 11.09], [-12.13, -3.72, 11.28], [-10.11, -4.8, 11.99], [-12.13, 0.32, 13.27], [-10.11, -0.77, 14.03], [-12.13, -3.03, 14.19], [-10.11, -5.29, 14.36], [-12.13, -6.38, 15.12], [-10.11, -1.26, 16.4], [-12.13, -2.35, 17.15], [-10.11, -4.61, 17.32], [-14.15, 0.9, 17.48], [-12.13, -0.19, 18.24], [-12.14, -2.84, 19.54], [-10.09, -3.94, 20.3], [-12.14, -6.15, 20.52], [-12.13, -0.69, 20.63], [-10.1, -1.79, 21.37], [-9.98, -4.41, 22.7], [-12.14, -5.43, 23.41], [-0.05, 0.03, 23.56], [-10.12, -2.18, 23.7], [-12.11, -3.22, 24.07], [-13.71, -0.59, 48.87], [-11.11, -6.04, 47.86], [-12.34, -2.0, 47.83], [-12.97, -4.2, 48.27], [-0.54, 0.88, 46.27], [-14.68, -0.79, 46.32], [-9.82, 0.47, 46.15], [-11.54, 2.0, 45.84], [-12.62, -4.52, 44.14], [-11.79, -2.08, 43.93], [-10.82, -5.95, 43.92], [-13.7, -0.33, 43.82], [-11.63, 2.27, 41.99], [-13.79, -4.66, 41.79], [-8.77, -3.36, 41.8], [-0.46, 0.66, 41.62], [-13.6, -0.63, 39.81], [-10.77, -5.95, 39.65], [-11.8, -2.07, 39.63], [-12.65, -4.2, 39.45], [-0.52, 0.97, 37.66], [-8.74, -3.37, 37.47], [-13.82, -4.66, 37.47], [-11.58, 1.96, 37.3], [-12.59, -4.51, 35.49], [-11.78, -2.07, 35.32], [-10.79, -5.95, 35.31], [-13.66, -0.32, 35.12], [-11.63, 2.27, 33.33], [-13.79, -4.66, 33.14], [-8.77, -3.36, 33.14], [-0.46, 0.66, 32.97], [-13.6, -0.62, 31.15], [-10.78, -5.92, 31.05], [-11.8, -2.09, 31.0], [-12.7, -4.21, 30.78], [-0.6, 0.95, 29.04], [-14.83, -0.75, 28.81], [-13.93, -4.67, 28.83], [-11.52, 2.06, 28.75], [-12.8, -4.68, 26.74], [-12.23, -2.16, 27.17], [-11.16, -6.23, 27.27], [-13.85, -0.34, 26.33], [-3.6, 2.0, 48.87], [-3.03, 4.31, 47.86], [-2.23, 0.58, 47.83], [-2.86, -1.62, 48.27], [-6.6, 3.47, 46.27], [-4.58, 1.8, 46.32], [-13.86, -4.7, 46.15], [-1.44, 4.59, 45.84], [-4.53, 5.84, 44.14], [-1.68, 0.51, 43.93], [-2.73, 4.41, 43.92], [-3.59, 2.26, 43.82], [-1.53, 4.85, 41.99], [-3.69, -2.07, 41.79], [-14.83, -0.77, 41.8], [-6.53, 3.25, 41.62], [-3.49, 1.96, 39.81], [-2.68, 4.4, 39.65], [-1.69, 0.52, 39.63], [-4.57, 6.15, 39.45], [-6.58, 3.56, 37.66], [-14.8, -0.78, 37.47], [-3.71, -2.07, 37.47], [-1.47, 4.55, 37.3], [-4.5, 5.84, 35.49], [-1.67, 0.52, 35.32], [-2.7, 4.4, 35.31], [-3.56, 2.27, 35.12], [-1.53, 4.85, 33.33], [-3.69, -2.07, 33.14], [-14.83, -0.77, 33.14], [-6.53, 3.25, 32.97], [-3.52, 1.96, 31.13], [-2.7, 4.42, 30.95], [-1.74, 0.49, 31.02], [-4.65, 6.13, 30.77], [-6.48, 3.48, 29.07], [-4.62, 1.66, 28.68], [-3.76, -2.07, 28.73], [-1.53, 4.58, 28.52], [-4.6, 5.73, 26.72], [-2.04, 0.49, 26.89], [-2.75, 4.25, 26.5], [-3.82, 2.22, 26.19], [-7.65, -3.18, 48.87], [-7.07, -0.86, 47.86], [-8.3, 3.17, 47.83], [-8.92, 0.97, 48.27], [-10.64, -1.71, 46.27], [-8.62, -3.38, 46.32], [-3.75, -2.12, 46.15], [-5.48, -0.59, 45.84], [-8.58, 0.66, 44.14], [-7.75, 3.1, 43.93], [-6.77, -0.77, 43.92], [-7.63, -2.92, 43.82], [-5.57, -0.32, 41.99], [-9.75, 0.51, 41.79], [-4.72, 1.81, 41.8], [-10.57, -1.92, 41.62], [-7.53, -3.21, 39.81], [-6.72, -0.77, 39.65], [-7.75, 3.11, 39.63], [-8.61, 0.97, 39.45], [-10.62, -1.62, 37.66], [-4.7, 1.81, 37.47], [-9.78, 0.52, 37.47], [-5.52, -0.63, 37.3], [-8.54, 0.67, 35.49], [-7.74, 3.11, 35.32], [-6.74, -0.77, 35.31], [-7.6, -2.91, 35.12], [-5.57, -0.32, 33.33], [-9.75, 0.51, 33.14], [-4.72, 1.81, 33.14], [-10.57, -1.92, 32.97], [-7.51, -3.2, 31.15], [-6.67, -0.75, 30.99], [-7.74, 3.09, 30.99], [-8.61, 0.95, 30.79], [-10.58, -1.62, 29.06], [-8.61, -3.25, 28.72], [-9.74, 0.54, 28.77], [-5.69, -0.75, 28.55], [-8.83, 0.54, 26.58], [-7.94, 2.96, 27.01], [-6.63, -0.46, 26.33], [-7.41, -2.8, 26.38]], "largest_force_eV_per_A": 0.048}, "run_times": ["structure search with the learned potential PET-MAD and D3 (252 atoms): 480 s on 16 vCPUs (AMD EPYC).", "r²SCAN+rVV10 potentials and edges of a bulk crystal in our DFT code, 2 runs (5 to 8 atoms): 5 to 9 s each on 16 vCPUs (AMD EPYC, Intel Xeon).", "HSE06 band edges of a bulk crystal in our DFT code, 2 runs (5 to 8 atoms): 8 to 12 s each on 16 vCPUs (AMD EPYC).", "r²SCAN+rVV10 relaxation of a slab in our DFT code, 5 runs (120 to 252 atoms): 140 to 4,281 s each on 16 vCPUs (Intel Xeon).", "r²SCAN+rVV10 single point of a slab in our DFT code (252 atoms): 508 s on 60 vCPUs (Intel Xeon).", "r²SCAN+rVV10 single point of a slab in our DFT code, 2 runs (120 to 132 atoms): 186 to 189 s each on 16 vCPUs (Intel Xeon)."]}